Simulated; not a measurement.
{"material": "amorphous As₅₁Ge₅Se₄₄", "family": "chalcogenide glasses", "design": {"Ge": 5, "As": 51, "Sb": 0, "Si": 0, "Ga": 0, "chalcogens": {"Se": 100}}, "nominal_atomic_percent": {"As": 51, "Ge": 5, "Se": 44.0}, "method": "One small cell of this glass, which a learned potential quenched from the melt. r²SCAN-D3 in the DFT code relaxed the atoms without spin, in a cell whose volume the potential had set, and HSE06 was run on the result. A gap lies between a cell's highest filled and lowest empty levels at Γ. The gap without tail states leaves about four orbitals per hundred atoms out of each band. The formation energy is from the elements' crystals, with no correction. The quench is many orders of magnitude faster than any real melt's, and the glass has no hydrogen or pores, so a deposited film may be denser or lighter. This composition may crystallise or unmix when it is really melted. In tests r²SCAN-D3 lowered the potential's resting cells by 20 to 75 meV/atom, so the potential's structures are approximate.", "check_against_measurements": "None of these values has been checked against measurements.", "atoms_in_the_cell": {"As": 42, "Ge": 4, "Se": 36}, "shows_crystalline_order": false, "formation_energy_ev_per_atom": 0.005, "r2scan_gap_ev": 0.953, "r2scan_gap_without_tail_states_ev": 1.526, "hse06_gap_ev": 1.33, "hse06_gap_without_tail_states_ev": 1.967, "relaxation": {"converged": true, "steps": 18, "energy_change_ev": -2.598, "largest_force_left_ev_per_angstrom": 0.048}, "structure_from_the_learned_potential": {"cubic_cell_side_angstrom": 13.473, "positions_angstrom": {"As": [[7.044, 6.295, 2.893], [2.434, 3.68, 0.481], [7.843, 12.52, 12.303], [9.956, 4.433, 10.906], [9.488, 7.534, 0.172], [13.317, 0.231, 12.111], [8.973, 5.327, 8.821], [11.547, 7.809, 10.959], [9.372, 3.493, 1.891], [6.788, 4.182, 9.034], [6.735, 8.792, 2.954], [5.512, 0.734, 0.732], [12.675, 3.478, 2.596], [8.275, 11.938, 6.769], [8.366, 2.36, 13.382], [1.59, 10.634, 7.246], [7.908, 0.187, 1.036], [10.045, 3.748, 7.265], [0.677, 2.065, 1.186], [2.642, 12.104, 1.103], [4.628, 5.369, 11.672], [3.59, 2.79, 3.022], [9.957, 4.735, 5.002], [3.739, 6.147, 4.725], [9.959, 9.914, 4.319], [4.518, 8.587, 1.871], [13.215, 11.471, 10.849], [11.337, 4.632, 0.837], [12.426, 10.341, 12.925], [4.601, 6.139, 2.358], [3.183, 1.737, 7.308], [0.999, 9.127, 0.359], [3.563, 3.269, 10.579], [11.688, 7.463, 6.247], [6.567, 1.973, 6.261], [8.929, 1.49, 7.147], [1.801, 0.527, 9.028], [1.062, 6.924, 12.552], [12.37, 5.297, 5.23], [10.74, 2.199, 10.038], [12.555, 4.02, 7.371], [13.172, 0.121, 7.669]], "Ge": [[3.03, 9.348, 3.7], [6.274, 10.187, 4.987], [11.199, 9.993, 8.385], [8.344, 9.51, 1.178]], "Se": [[9.654, 8.443, 9.629], [10.901, 1.84, 2.765], [11.013, 11.834, 10.04], [3.208, 7.29, 11.547], [2.865, 11.853, 8.852], [13.163, 8.77, 9.437], [6.395, 4.348, 6.652], [9.364, 6.926, 5.745], [12.797, 12.421, 0.607], [2.447, 4.109, 4.619], [7.047, 12.411, 4.734], [7.543, 9.594, 6.897], [3.964, 10.316, 5.662], [1.765, 7.512, 4.472], [13.086, 2.015, 6.176], [5.806, 6.246, 9.785], [5.351, 1.06, 8.154], [9.974, 10.959, 2.115], [11.102, 1.219, 12.205], [6.154, 3.183, 0.408], [11.024, 6.782, 1.881], [1.899, 1.102, 3.046], [4.807, 11.939, 2.066], [7.576, 6.115, 0.539], [8.553, 1.306, 9.51], [10.449, 11.852, 5.689], [7.064, 10.295, 12.811], [5.656, 0.008, 11.907], [2.656, 10.438, 12.747], [1.462, 3.573, 11.662], [1.405, 10.872, 2.838], [12.052, 5.47, 10.43], [12.197, 8.998, 4.445], [1.445, 5.763, 1.185], [0.763, 12.396, 5.891], [2.854, 3.907, 8.386]]}}, "structure_relaxed_by_dft": {"cubic_cell_side_angstrom": 13.473, "positions_angstrom": {"As": [[6.921, 6.023, 2.846], [2.241, 3.769, 0.075], [8.305, 12.167, 12.528], [10.02, 4.368, 10.857], [9.481, 7.284, 0.297], [13.426, 0.138, 12.243], [8.907, 5.353, 8.882], [11.515, 7.775, 11.062], [9.407, 3.323, 1.812], [6.686, 4.261, 8.98], [6.75, 8.515, 3.251], [5.554, 0.537, 0.133], [12.687, 3.393, 2.721], [8.221, 12.233, 6.614], [8.437, 2.163, 13.283], [1.292, 10.813, 7.161], [7.821, 0.102, 1.084], [9.948, 3.866, 7.222], [0.888, 2.104, 1.32], [2.599, 11.956, 1.241], [4.283, 5.601, 11.459], [4.289, 3.226, 3.667], [9.825, 4.881, 4.941], [3.696, 6.312, 4.672], [9.939, 10.078, 4.56], [4.626, 9.135, 2.084], [13.229, 11.401, 10.941], [11.417, 4.443, 0.826], [12.15, 10.315, 12.907], [4.506, 5.459, 2.448], [3.337, 1.792, 7.155], [0.657, 9.043, 0.295], [3.53, 3.365, 10.482], [11.294, 7.571, 6.537], [6.772, 1.994, 6.232], [9.088, 1.518, 7.227], [1.976, 0.74, 8.944], [0.818, 7.029, 12.221], [12.218, 5.545, 5.312], [10.936, 2.174, 10.08], [12.463, 4.074, 7.325], [13.261, 0.506, 7.587]], "Ge": [[2.929, 9.429, 3.912], [6.131, 9.921, 5.612], [11.029, 9.821, 8.469], [8.432, 9.2, 1.458]], "Se": [[9.533, 8.672, 10.161], [10.949, 1.68, 2.74], [11.349, 12.032, 9.666], [2.725, 7.252, 10.729], [2.56, 11.926, 8.937], [13.096, 8.682, 9.477], [6.479, 4.368, 6.529], [9.07, 7.036, 5.626], [12.739, 12.335, 0.685], [2.508, 4.247, 4.9], [6.864, 12.042, 4.648], [7.757, 10.026, 7.457], [3.494, 10.113, 6.142], [1.671, 7.436, 4.082], [13.184, 2.263, 5.917], [5.921, 6.355, 9.838], [5.472, 1.028, 8.01], [10.05, 10.763, 2.25], [11.251, 1.301, 12.274], [6.133, 2.902, 0.086], [11.052, 6.561, 1.963], [2.901, 1.562, 2.587], [4.862, 11.522, 2.047], [7.488, 5.951, 0.486], [8.705, 1.325, 9.593], [10.425, 12.15, 5.638], [7.207, 10.081, 13.115], [6.323, 13.082, 11.481], [2.476, 10.313, 12.916], [1.295, 3.644, 11.359], [1.344, 10.954, 3.025], [11.927, 5.568, 10.066], [12.092, 9.016, 4.753], [1.474, 5.946, 0.806], [0.733, 12.678, 5.818], [3.048, 3.963, 8.222]]}}, "run_times": ["a learned potential's quench at 0.5 K/ps in LAMMPS, 4 melts to a run, 4 runs (400 atoms): 4,381 to 7,207 s each on 4 vCPUs (AMD EPYC, Intel Xeon).", "a learned potential's quench of 6 small cells in LAMMPS (79 atoms): 248 s on 4 vCPUs (AMD EPYC).", "r²SCAN-D3 relaxation, 6 runs (79 to 82 atoms): 265 to 395 s each on 16 vCPUs (AMD EPYC, Intel Xeon).", "r²SCAN-D3 single point, 6 runs (79 to 82 atoms): 9 to 26 s each on 16 vCPUs (AMD EPYC, Intel Xeon).", "HSE06 single point, 6 runs (79 to 82 atoms): 31 to 87 s each on 16 vCPUs (AMD EPYC, Intel Xeon)."]}